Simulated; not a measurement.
{"series": "Ordered monolayers: R = biphenyl-4-yl; bare α-Al₂O₃(0001); 5.11 molecules per nm²", "what_changes": "the head", "about": "These values are gathered from the members' own records, and the series may have further members that aren't given here. A pair of members is compared in the methods that have both. The methods disagree on it if two put it in opposite orders, each by more than any stated margin, and it's otherwise too close to tell if one is within that margin. Signs are counted likewise. A percentage is null where the mean size is within the margin. Agreement between methods doesn't show that they're right.", "quantities": [{"quantity": "the energy of the equation, per molecule, in eV", "methods_and_checks": ["Plane-wave PAW DFT in VASP 6.6.1, at 0 K with no vibrations. rev-vdW-DF2 relaxed the structures, and r²SCAN+rVV10, optB88-vdW and BEEF-vdW are single points on those. These calculations missed our marks against measured monolayers, as their changes of work function are off by 69 to 87%, mostly too negative, and their energies are unchecked. A second, harder search of 55 random layers found a packing over 0.1 eV lower for 3 of them, by up to 0.3 eV (16%). It moved their changes of work function, which depend strongly on the packing, by about 0.14 eV (12%) on average, and by up to 1.6 eV."], "members": [{"member": "R–COOH → RCOO* + H*", "rev-vdW-DF2": -2.81, "r²SCAN+rVV10": -2.99, "optB88-vdW": -3.23, "BEEF-vdW": -2.26}, {"member": "R–PO(OH)₂ → RPO₃H* + H*", "note": "Protons moved as it relaxed. In each cell the molecules have given 4 to the face, where by the equation they give 2. The values are of the relaxed structure. One of the face's Al has moved by 2.0 Å under the layer, and the values include that change of the face.", "rev-vdW-DF2": -4.0, "r²SCAN+rVV10": -4.36, "optB88-vdW": -4.47, "BEEF-vdW": -3.1}, {"member": "R–SH → RS* + H*", "rev-vdW-DF2": -1.86, "r²SCAN+rVV10": -2.0, "optB88-vdW": -2.21, "BEEF-vdW": -1.23}], "agreement": {"margin": 0.1, "all methods": {"on_each_member's_sign": {"agree": 3, "disagree": 0}, "on_each_pair's_order": {"agree": 3, "disagree": 0}}, "r²SCAN+rVV10 against rev-vdW-DF2": {"on_each_member's_sign": {"agree": 3, "disagree": 0}, "on_each_pair's_order": {"agree": 3, "disagree": 0}, "mean_difference": -0.227, "mean_absolute_difference_as_percent_of_the_mean_size": 7.8, "mean_absolute_difference_in_changes_between_members_as_percent_of_their_mean_size": 10.3}, "optB88-vdW against rev-vdW-DF2": {"on_each_member's_sign": {"agree": 3, "disagree": 0}, "on_each_pair's_order": {"agree": 3, "disagree": 0}, "mean_difference": -0.413, "mean_absolute_difference_as_percent_of_the_mean_size": 14.3, "mean_absolute_difference_in_changes_between_members_as_percent_of_their_mean_size": 5.6}, "BEEF-vdW against rev-vdW-DF2": {"on_each_member's_sign": {"agree": 3, "disagree": 0}, "on_each_pair's_order": {"agree": 3, "disagree": 0}, "mean_difference": 0.693, "mean_absolute_difference_as_percent_of_the_mean_size": 24.0, "mean_absolute_difference_in_changes_between_members_as_percent_of_their_mean_size": 16.4}}}, {"quantity": "the change of work function, in eV", "methods_and_checks": ["Plane-wave PAW DFT in VASP 6.6.1, at 0 K with no vibrations. rev-vdW-DF2 relaxed the structures, and r²SCAN+rVV10, optB88-vdW and BEEF-vdW are single points on those. These calculations missed our marks against measured monolayers, as their changes of work function are off by 69 to 87%, mostly too negative, and their energies are unchecked. A second, harder search of 55 random layers found a packing over 0.1 eV lower for 3 of them, by up to 0.3 eV (16%). It moved their changes of work function, which depend strongly on the packing, by about 0.14 eV (12%) on average, and by up to 1.6 eV."], "members": [{"member": "R–COOH → RCOO* + H*", "rev-vdW-DF2": -1.02, "r²SCAN+rVV10": -0.96, "optB88-vdW": -1.03, "BEEF-vdW": -0.92}, {"member": "R–PO(OH)₂ → RPO₃H* + H*", "note": "Protons moved as it relaxed. In each cell the molecules have given 4 to the face, where by the equation they give 2. The values are of the relaxed structure. One of the face's Al has moved by 2.0 Å under the layer, and the values include that change of the face.", "rev-vdW-DF2": -0.26, "r²SCAN+rVV10": -0.13, "optB88-vdW": -0.25, "BEEF-vdW": -0.13}, {"member": "R–SH → RS* + H*", "rev-vdW-DF2": 0.56, "r²SCAN+rVV10": 0.66, "optB88-vdW": 0.58, "BEEF-vdW": 0.69}], "agreement": {"margin": 0.3, "all methods": {"on_each_member's_sign": {"agree": 2, "disagree": 0, "too_close_to_tell": 1}, "on_each_pair's_order": {"agree": 3, "disagree": 0}}, "r²SCAN+rVV10 against rev-vdW-DF2": {"on_each_member's_sign": {"agree": 2, "disagree": 0, "too_close_to_tell": 1}, "on_each_pair's_order": {"agree": 3, "disagree": 0}, "mean_difference": 0.0967, "mean_absolute_difference_as_percent_of_the_mean_size": 15.8, "mean_absolute_difference_in_changes_between_members_as_percent_of_their_mean_size": 4.4}, "optB88-vdW against rev-vdW-DF2": {"on_each_member's_sign": {"agree": 2, "disagree": 0, "too_close_to_tell": 1}, "on_each_pair's_order": {"agree": 3, "disagree": 0}, "mean_difference": 0.00667, "mean_absolute_difference_as_percent_of_the_mean_size": 2.2, "mean_absolute_difference_in_changes_between_members_as_percent_of_their_mean_size": 1.9}, "BEEF-vdW against rev-vdW-DF2": {"on_each_member's_sign": {"agree": 2, "disagree": 0, "too_close_to_tell": 1}, "on_each_pair's_order": {"agree": 3, "disagree": 0}, "mean_difference": 0.12, "mean_absolute_difference_as_percent_of_the_mean_size": 19.6, "mean_absolute_difference_in_changes_between_members_as_percent_of_their_mean_size": 1.9}}}]}